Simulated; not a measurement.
{"formula": "Ru4O3F9", "space_group": "P1", "property": "effective masses", "method": {"name": "r²SCAN without spin–orbit coupling or phonons, as the bare bands' conductivity masses, averaged over each edge's carriers at 300 K", "program": "The DFT code and BoltzTraP2 26.3.1"}, "notes": ["A carrier's mass is the harmonic mean over directions.", "The distance to the next band is the least at one k-point, among the states within 0.1 eV of the edge.", "The moments are held in their order, which a real crystal may have lost at 300 K. Another order, even of nearly the same energy, can halve or double a heavy mass.", "Values are capped at 50 mₑ. A heavier mass is only rough, and the interpolation's noise can make it far too light.", "The remaining notes are on the crystal's structure and ground state.", "r²SCAN can choose the wrong magnetic order, or give one to a crystal that really has none."], "caution": "Some of these results are doubtful; see the notes after them.", "structure": {"cell": {"a": 4.93, "b": 5.384, "c": 16.608, "alpha": 85, "beta": 82.44, "gamma": 62.34}, "sites": [["Ru", "1a", 0, 0, 0], ["Ru", "1a", 0.0874, 0.1104, 0.6209], ["Ru", "1a", 0.2337, 0.2479, 0.2539], ["Ru", "1a", 0.3261, 0.3604, 0.8781], ["Ru", "1a", 0.4703, 0.5125, 0.5101], ["Ru", "1a", 0.6412, 0.6067, 0.1315], ["Ru", "1a", 0.7375, 0.7243, 0.7562], ["Ru", "1a", 0.8259, 0.8917, 0.3761], ["O", "1a", 0.1529, 0.8071, 0.5637], ["O", "1a", 0.1897, 0.2117, 0.9687], ["O", "1a", 0.4494, 0.0946, 0.3451], ["O", "1a", 0.6999, 0.3201, 0.5929], ["O", "1a", 0.9478, 0.5966, 0.8431], ["O", "1a", 1.0173, 0.4009, 0.1625], ["F", "1a", 0.0165, 1.0072, 0.2764], ["F", "1a", 0.0682, 0.4244, 0.6867], ["F", "1a", 0.2041, 0.846, 0.1014], ["F", "1a", 0.2488, 0.2731, 0.5261], ["F", "1a", 0.2635, 0.659, 0.4062], ["F", "1a", 0.3261, 0.6656, 0.941], ["F", "1a", 0.3735, 0.0385, 0.8145], ["F", "1a", 0.4492, 0.4898, 0.2308], ["F", "1a", 0.5194, 0.4902, 0.7775], ["F", "1a", 0.5215, 0.8827, 0.6545], ["F", "1a", 0.585, 0.9435, 0.1872], ["F", "1a", 0.6531, 0.3046, 0.0663], ["F", "1a", 0.6933, 0.7443, 0.4811], ["F", "1a", 0.7731, 0.1255, 0.9014], ["F", "1a", 0.7781, 0.7615, 0.0292], ["F", "1a", 0.8035, 0.2059, 0.4366], ["F", "1a", 0.8841, 0.5536, 0.3204], ["F", "1a", 0.9441, 0.9699, 0.725]], "relaxed_in": "r²SCAN", "starting_structure": "a guess, made by putting other elements into another crystal's structure, and relaxing or resizing it with learned potentials"}, "values": {"electron_mass_mₑ": 7.4, "electron_masses_by_direction_mₑ": {"at 6° from [1−10]": 3.0, "along [110]": 15, "normal to the ab plane": "over 50"}, "electron_density_of_states_mass_mₑ": 3.9, "effective_density_of_conduction_states_at_300_K_per_cm3": 1.9e+20, "distance_to_the_next_conduction_band_of_its_spin_eV": 0.06, "hole_mass_mₑ": 21, "hole_masses_by_direction_mₑ": {"at 3° from [1−10]": 9.4, "at 9° from [110]": 30, "normal to the ab plane": "over 50"}, "hole_density_of_states_mass_mₑ": 11, "effective_density_of_valence_states_at_300_K_per_cm3": 8.9e+20, "distance_to_the_next_valence_band_of_its_spin_eV": 0.05}, "ground_state": {"method": "r²SCAN", "program": "dft", "energy_above_hull_meV_per_atom": 4, "magnetic_order": "antiferromagnetic"}, "notes_on_the_results": {"notes": ["Electrons: 2.96 mₑ at 6° from [1−10], 14.6 along [110] and over 100000 normal to the ab plane, with a harmonic mean of 7.39. Their density-of-states mass, with all bands and valleys, is 3.90 mₑ. At the edge's own wavevector, the next band of its spin lies 0.27 eV higher. Among the states within 0.1 eV of the edge, that vertical distance falls to about 0.06 eV.", "Holes: 9.40 mₑ at 3° from [1−10], 30.1 at 9° from [110] and over 100000 normal to the ab plane, with a harmonic mean of 21.5. Their density-of-states mass, with all bands and valleys, is 10.8 mₑ. At the edge's own wavevector, the next band of its spin lies 0.10 eV lower. Among the states within 0.1 eV of the edge, that vertical distance falls to about 0.05 eV.", "The gap of these bands, 0.42 eV, is well under HSE06's, 1.35, so their edges may be other states than the real ones, or have other shapes.", "The magnetic cell is twice as large as the crystal's primitive cell. That folds the bands, so the next band can be the same one, brought from another wavevector.", "The remaining notes are on the crystal's structure and ground state.", "Without a U, the gap in r²SCAN of a compound with moments on an open d shell can be several times too narrow.", "The ground state leaves out spin–orbit coupling, which is strong on Ru, and can change or remove the moments, and with them the order and any gap."], "on_the_method": {"known_error": "We have no test on magnets or on bands as narrow as its electrons' and holes', whose masses depend strongly on the functional, and whose real carriers often hop as small polarons."}}, "run_times": {"this_property": ["r²SCAN single point with band energies, 7 runs (64 atoms, 56 k-points, spin-polarised): from 2.7 min (bands at 1 k-point) to 11 min (bands at 160 k-points) on 16 vCPUs (AMD EPYC), summing to 59 min.", "BoltzTraP2, band interpolation and Boltzmann transport (64 atoms, 40 bands, 248 irreducible k-points): 9 s on 4 vCPUs (AMD EPYC).", "Together these used 16 vCPU-hours."]}}